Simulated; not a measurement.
{"formula": "Ba8As5Te", "space_group": "I-4", "property": "Bader charges", "method": {"name": "r²SCAN+rVV10, with Bader's analysis of the density", "program": "our DFT code", "known_error": "In our tests on over 100 crystals, our DFT code's and VASP's mean charges of an element differed by 0.01 e in the median, and by about 0.3 e at most, in perchlorates, where our DFT code's match a calculation with all the electrons."}, "notes": ["A Bader charge is not an oxidation state: in a salt it's usually smaller, and in an alloy it also counts how the atoms share the space.", "Our own script averages the atoms' charges, and gives any maximum of the density on a bond between two like atoms of a non-metal or metalloid to those atoms.", "Electrons between the atoms, as in an electride, count as an atom's unless the density has a maximum there.", "The values leave out spin–orbit coupling."], "values": {"mean_charges_e": {"Ba": 1.28, "As": -1.77, "Te": -1.4}, "mean_basin_volumes_Å3": {"Ba": 29.2, "As": 43.8, "Te": 48.3}}, "structure": {"cell": {"a": 10.023, "c": 9.965}, "sites": [["Ba", "8g", 0.0688, 0.3157, 0.9397], ["Ba", "8g", 0.0743, 0.1706, 0.3074], ["As", "2a", 0, 0, 0], ["As", "8g", 0.1281, 0.2479, 0.6233], ["Te", "2c", 0, 0.5, 0.25]], "relaxed_in": "r²SCAN+rVV10", "starting_structure": "a guess, made by putting other elements into another crystal's structure, and relaxing or resizing it with learned potentials"}, "ground_state": {"method": "r²SCAN+rVV10", "program": "our DFT code", "energy_above_hull_meV_per_atom": 1, "magnetic_order": "none"}, "notes_on_the_results": {"notes": ["The remaining notes are on the crystal's structure and ground state.", "The ground state's Fermi level lies about 0.2 eV below a gap of about 1.4 eV, with 1 hole between them for every 14 atoms."]}, "run_times": {"this_property": ["Our DFT code, r²SCAN+rVV10 single point with Bader charges (14 atoms, 192 k-points, spin-polarised): 3.1 min on 16 vCPUs (AMD EPYC)."]}}